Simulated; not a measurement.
{"series": "Diffusion of N along grain boundaries of Rh (fcc)", "what_changes": "the boundary", "about": "These values are gathered from the members' own records, and the series may have further members that aren't given here. A pair of members is compared in the methods that have both. The methods disagree on it if two put it in opposite orders, each by more than any stated margin, and it's otherwise too close to tell if one is within that margin. Signs are counted likewise. A percentage is null where the mean size is within the margin. Agreement between methods doesn't show that they're right.", "quantities": [{"quantity": "activation energy in the easiest direction, in eV", "methods_and_checks": ["r²SCAN forms and saddles in the DFT code, from a learned potential's search, with the other methods as single points on those structures, scaled to their own lattices. They're at 0 K, with one defect in a small periodic cell. Each activation energy counts from the lowest state in its own cell, so a boundary that binds the mover can have a higher one than the crystal and still carry more. H, B, C, N and O were made to travel only as interstitials. This sort missed its lab check, of activation energies in metals. Differences between guests in one metal were off by 0.41 eV, or 148% of their measured size. Differences between metals' self-diffusion were off by 0.50 eV, or 54% of their measured size. Most guests' measurements are of the triple product, which includes segregation, and were compared with the route's top over the guest in the perfect crystal. The median of three of our higher-energy boundaries stood for a polycrystal. Each was taken in its easiest direction, though a real polycrystal needs the harder ones too."], "members": [{"member": "Σ3 (111)[1-10] symmetric tilt boundary", "r²SCAN": 1.07, "PBEsol": 1.24, "RPBE": 0.99}, {"member": "Σ11 (113)[1-10] symmetric tilt boundary", "r²SCAN": 0.93, "PBEsol": 1.02, "RPBE": 0.79}, {"member": "Σ3 (112)[1-10] symmetric tilt boundary", "r²SCAN": 0.44, "PBEsol": 0.39, "RPBE": 0.39}, {"member": "Σ9 (221)[1-10] symmetric tilt boundary", "r²SCAN": 0.67, "PBEsol": 0.65, "RPBE": 0.62}, {"member": "Σ5 (001) twist boundary", "r²SCAN": 1.04, "PBEsol": 1.09, "RPBE": 0.94}, {"member": "Σ9 (114)[1-10] symmetric tilt boundary", "r²SCAN": 1.08, "PBEsol": 1.03, "RPBE": 0.97}, {"member": "Σ7 (321)[-111] symmetric tilt boundary", "r²SCAN": 0.74, "PBEsol": 0.73, "RPBE": 0.69}, {"member": "Σ5 (210)[001] symmetric tilt boundary", "r²SCAN": 0.68, "PBEsol": 0.84, "RPBE": 0.57}, {"member": "Σ5 (310)[001] symmetric tilt boundary", "r²SCAN": 0.67, "PBEsol": 0.69, "RPBE": 0.63}], "agreement": {"margin": 0.05, "all methods": {"on_each_member's_sign": {"agree": 9, "disagree": 0}, "on_each_pair's_order": {"agree": 27, "disagree": 2, "too_close_to_tell": 7}}, "PBEsol against r²SCAN": {"on_each_member's_sign": {"agree": 9, "disagree": 0}, "on_each_pair's_order": {"agree": 27, "disagree": 1, "too_close_to_tell": 8}, "mean_difference": 0.04, "mean_absolute_difference_as_percent_of_the_mean_size": 8.5, "mean_absolute_difference_in_changes_between_members_as_percent_of_their_mean_size": 37.7}, "RPBE against r²SCAN": {"on_each_member's_sign": {"agree": 9, "disagree": 0}, "on_each_pair's_order": {"agree": 30, "disagree": 0, "too_close_to_tell": 6}, "mean_difference": -0.0811, "mean_absolute_difference_as_percent_of_the_mean_size": 10.0, "mean_absolute_difference_in_changes_between_members_as_percent_of_their_mean_size": 15.8}}}, {"quantity": "segregation energy of the lowest state, in eV (negative where it's bound)", "methods_and_checks": ["r²SCAN forms and saddles in the DFT code, from a learned potential's search, with the other methods as single points on those structures, scaled to their own lattices. They're at 0 K, with one defect in a small periodic cell. Each activation energy counts from the lowest state in its own cell, so a boundary that binds the mover can have a higher one than the crystal and still carry more. H, B, C, N and O were made to travel only as interstitials. This sort missed its lab check, of activation energies in metals. Differences between guests in one metal were off by 0.41 eV, or 148% of their measured size. Differences between metals' self-diffusion were off by 0.50 eV, or 54% of their measured size. Most guests' measurements are of the triple product, which includes segregation, and were compared with the route's top over the guest in the perfect crystal. The median of three of our higher-energy boundaries stood for a polycrystal. Each was taken in its easiest direction, though a real polycrystal needs the harder ones too."], "members": [{"member": "Σ3 (111)[1-10] symmetric tilt boundary", "r²SCAN": 0.0, "PBEsol": -0.01, "RPBE": 0.0}, {"member": "Σ11 (113)[1-10] symmetric tilt boundary", "r²SCAN": -0.52, "PBEsol": -0.48, "RPBE": -0.44}, {"member": "Σ3 (112)[1-10] symmetric tilt boundary", "r²SCAN": -0.78, "PBEsol": -0.74, "RPBE": -0.65}, {"member": "Σ9 (221)[1-10] symmetric tilt boundary", "r²SCAN": -1.09, "PBEsol": -1.09, "RPBE": -0.94}, {"member": "Σ5 (001) twist boundary", "r²SCAN": -1.03, "PBEsol": -0.96, "RPBE": -0.93}, {"member": "Σ9 (114)[1-10] symmetric tilt boundary", "r²SCAN": -1.24, "PBEsol": -1.08, "RPBE": -1.08}, {"member": "Σ7 (321)[-111] symmetric tilt boundary", "r²SCAN": -0.94, "PBEsol": -0.92, "RPBE": -0.85}, {"member": "Σ5 (210)[001] symmetric tilt boundary", "r²SCAN": -1.18, "PBEsol": -1.23, "RPBE": -1.05}, {"member": "Σ5 (310)[001] symmetric tilt boundary", "r²SCAN": -1.34, "PBEsol": -1.31, "RPBE": -1.18}], "agreement": {"margin": 0.05, "all methods": {"on_each_member's_sign": {"agree": 8, "disagree": 0, "too_close_to_tell": 1}, "on_each_pair's_order": {"agree": 32, "disagree": 1, "too_close_to_tell": 3}}, "PBEsol against r²SCAN": {"on_each_member's_sign": {"agree": 8, "disagree": 0, "too_close_to_tell": 1}, "on_each_pair's_order": {"agree": 33, "disagree": 1, "too_close_to_tell": 2}, "mean_difference": 0.0333, "mean_absolute_difference_as_percent_of_the_mean_size": 5.2, "mean_absolute_difference_in_changes_between_members_as_percent_of_their_mean_size": 13.9}, "RPBE against r²SCAN": {"on_each_member's_sign": {"agree": 8, "disagree": 0, "too_close_to_tell": 1}, "on_each_pair's_order": {"agree": 34, "disagree": 0, "too_close_to_tell": 2}, "mean_difference": 0.111, "mean_absolute_difference_as_percent_of_the_mean_size": 12.3, "mean_absolute_difference_in_changes_between_members_as_percent_of_their_mean_size": 12.2}}}, {"quantity": "activation energy in the easiest direction less the perfect crystal's, in eV", "methods_and_checks": ["r²SCAN forms and saddles in the DFT code, from a learned potential's search, with the other methods as single points on those structures, scaled to their own lattices. They're at 0 K, with one defect in a small periodic cell. Each activation energy counts from the lowest state in its own cell, so a boundary that binds the mover can have a higher one than the crystal and still carry more. H, B, C, N and O were made to travel only as interstitials. This sort missed its lab check, of activation energies in metals. Differences between guests in one metal were off by 0.41 eV, or 148% of their measured size. Differences between metals' self-diffusion were off by 0.50 eV, or 54% of their measured size. Most guests' measurements are of the triple product, which includes segregation, and were compared with the route's top over the guest in the perfect crystal. The median of three of our higher-energy boundaries stood for a polycrystal. Each was taken in its easiest direction, though a real polycrystal needs the harder ones too."], "members": [{"member": "Σ3 (111)[1-10] symmetric tilt boundary", "r²SCAN": -0.17, "PBEsol": -0.16, "RPBE": -0.14}, {"member": "Σ11 (113)[1-10] symmetric tilt boundary", "r²SCAN": -0.3, "PBEsol": -0.37, "RPBE": -0.34}, {"member": "Σ3 (112)[1-10] symmetric tilt boundary", "r²SCAN": -0.79, "PBEsol": -1.0, "RPBE": -0.74}, {"member": "Σ9 (221)[1-10] symmetric tilt boundary", "r²SCAN": -0.56, "PBEsol": -0.75, "RPBE": -0.51}, {"member": "Σ5 (001) twist boundary", "r²SCAN": -0.2, "PBEsol": -0.3, "RPBE": -0.19}, {"member": "Σ9 (114)[1-10] symmetric tilt boundary", "r²SCAN": -0.16, "PBEsol": -0.37, "RPBE": -0.17}, {"member": "Σ7 (321)[-111] symmetric tilt boundary", "r²SCAN": -0.49, "PBEsol": -0.66, "RPBE": -0.44}, {"member": "Σ5 (210)[001] symmetric tilt boundary", "r²SCAN": -0.56, "PBEsol": -0.56, "RPBE": -0.56}, {"member": "Σ5 (310)[001] symmetric tilt boundary", "r²SCAN": -0.56, "PBEsol": -0.71, "RPBE": -0.51}], "agreement": {"margin": 0.05, "all methods": {"on_each_member's_sign": {"agree": 9, "disagree": 0}, "on_each_pair's_order": {"agree": 27, "disagree": 1, "too_close_to_tell": 8}}, "PBEsol against r²SCAN": {"on_each_member's_sign": {"agree": 9, "disagree": 0}, "on_each_pair's_order": {"agree": 27, "disagree": 1, "too_close_to_tell": 8}, "mean_difference": -0.121, "mean_absolute_difference_as_percent_of_the_mean_size": 29.3, "mean_absolute_difference_in_changes_between_members_as_percent_of_their_mean_size": 39.0}, "RPBE against r²SCAN": {"on_each_member's_sign": {"agree": 9, "disagree": 0}, "on_each_pair's_order": {"agree": 30, "disagree": 0, "too_close_to_tell": 6}, "mean_difference": 0.0211, "mean_absolute_difference_as_percent_of_the_mean_size": 7.7, "mean_absolute_difference_in_changes_between_members_as_percent_of_their_mean_size": 14.6}}}, {"quantity": "activation energy of that mover's dilute flux in the easiest direction less the perfect crystal's, in eV (with the segregation energy counted)", "methods_and_checks": ["r²SCAN forms and saddles in the DFT code, from a learned potential's search, with the other methods as single points on those structures, scaled to their own lattices. They're at 0 K, with one defect in a small periodic cell. Each activation energy counts from the lowest state in its own cell, so a boundary that binds the mover can have a higher one than the crystal and still carry more. H, B, C, N and O were made to travel only as interstitials. This sort missed its lab check, of activation energies in metals. Differences between guests in one metal were off by 0.41 eV, or 148% of their measured size. Differences between metals' self-diffusion were off by 0.50 eV, or 54% of their measured size. Most guests' measurements are of the triple product, which includes segregation, and were compared with the route's top over the guest in the perfect crystal. The median of three of our higher-energy boundaries stood for a polycrystal. Each was taken in its easiest direction, though a real polycrystal needs the harder ones too."], "members": [{"member": "Σ3 (111)[1-10] symmetric tilt boundary", "r²SCAN": -0.17, "PBEsol": -0.16, "RPBE": -0.14}, {"member": "Σ11 (113)[1-10] symmetric tilt boundary", "r²SCAN": -0.83, "PBEsol": -0.85, "RPBE": -0.78}, {"member": "Σ3 (112)[1-10] symmetric tilt boundary", "r²SCAN": -1.58, "PBEsol": -1.74, "RPBE": -1.39}, {"member": "Σ9 (221)[1-10] symmetric tilt boundary", "r²SCAN": -1.65, "PBEsol": -1.84, "RPBE": -1.45}, {"member": "Σ5 (001) twist boundary", "r²SCAN": -1.23, "PBEsol": -1.26, "RPBE": -1.12}, {"member": "Σ9 (114)[1-10] symmetric tilt boundary", "r²SCAN": -1.4, "PBEsol": -1.45, "RPBE": -1.25}, {"member": "Σ7 (321)[-111] symmetric tilt boundary", "r²SCAN": -1.44, "PBEsol": -1.58, "RPBE": -1.29}, {"member": "Σ5 (210)[001] symmetric tilt boundary", "r²SCAN": -1.74, "PBEsol": -1.78, "RPBE": -1.6}, {"member": "Σ5 (310)[001] symmetric tilt boundary", "r²SCAN": -1.9, "PBEsol": -2.02, "RPBE": -1.69}], "agreement": {"margin": 0.05, "all methods": {"on_each_member's_sign": {"agree": 9, "disagree": 0}, "on_each_pair's_order": {"agree": 33, "disagree": 1, "too_close_to_tell": 2}}, "PBEsol against r²SCAN": {"on_each_member's_sign": {"agree": 9, "disagree": 0}, "on_each_pair's_order": {"agree": 33, "disagree": 1, "too_close_to_tell": 2}, "mean_difference": -0.0822, "mean_absolute_difference_as_percent_of_the_mean_size": 6.4, "mean_absolute_difference_in_changes_between_members_as_percent_of_their_mean_size": 14.2}, "RPBE against r²SCAN": {"on_each_member's_sign": {"agree": 9, "disagree": 0}, "on_each_pair's_order": {"agree": 35, "disagree": 0, "too_close_to_tell": 1}, "mean_difference": 0.137, "mean_absolute_difference_as_percent_of_the_mean_size": 10.3, "mean_absolute_difference_in_changes_between_members_as_percent_of_their_mean_size": 12.6}}}]}